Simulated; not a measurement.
{"formula": "La3NiBi", "space_group": "Pnma", "property": "plasma frequency and Fermi velocity", "method": {"name": "r²SCAN+rVV10", "program": "The DFT code and BoltzTraP2 26.3.1", "known_error": "In our tests on 28 metals, its plasma frequencies missed the measured ones by 13% in the median and were mostly too high, most of all in the magnets Fe and FeSn, at 1.7 and 2.6 times the measured."}, "notes": ["BoltzTraP2 interpolated the bands from 180 irreducible k-points. The sums over the Fermi surface are at 300 K, without spin–orbit coupling. The plasma frequency is Drude's, unscreened. All electrons are taken to have one mean free path λ, which isn't calculated. Correlations that make electrons heavier are left out."], "structure": {"cell": {"a": 8.32, "b": 4.857, "c": 15.072}, "sites": [["La", "4c", 0.0455, 0.25, 0.0949], ["La", "4c", 0.144, 0.25, 0.5075], ["La", "4c", 0.2919, 0.25, 0.7916], ["Ni", "4c", 0.1702, 0.25, 0.9395], ["Bi", "4c", 0.4256, 0.25, 0.1812]], "relaxed_in": "r²SCAN+rVV10", "starting_structure": "a guess, made by putting other elements into another crystal's structure, and relaxing or resizing it with learned potentials"}, "values": {"plasma_frequency_eV": 1.03, "rms_fermi_velocity_1e5_m_per_s": 2.09, "resistivity_times_mean_free_path_1e-16_ohm_m2": 104, "lowest_plasma_frequency_eV": 0.64, "highest_plasma_frequency_eV": 1.38, "resistivity_times_mean_free_path_along_best_axis_1e-16_ohm_m2": 62.9, "resistivity_times_mean_free_path_along_worst_axis_1e-16_ohm_m2": 242}, "ground_state": {"method": "r²SCAN+rVV10", "program": "dft", "energy_above_hull_meV_per_atom": 0, "magnetic_order": "none"}, "notes_on_the_results": {"notes": ["The plasma frequency is 1.38 eV along b, 0.94 along a and 0.64 along c, with a root mean square of 1.03. On their own k-mesh, these sums have 0.28 states per eV and atom at the Fermi level.", "The resistivity times λ is 62.9 × 10⁻¹⁶ Ω m² along b, 114 along a and 242 along c, with a harmonic mean of 104."]}, "run_times": {"this_property": ["r²SCAN+rVV10 single point with band energies, 5 runs (20 atoms, 72 k-points): from 29 s (bands at 36 k-points) to 2.4 min (bands at 320 k-points) on 16 vCPUs (AMD EPYC), summing to 7.1 min.", "BoltzTraP2, band interpolation and Boltzmann transport, 3 runs (20 atoms, 12 bands): from 2 s (180 irreducible k-points) to 3 s (78 irreducible k-points) on 4 vCPUs (AMD EPYC), summing to 8 s.", "Together these used 1.9 vCPU-hours."]}}